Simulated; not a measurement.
{"title": "A radical breaks one of a surface atom's bonds (the etchant: Cl; the surface: Si(111), with one Br on each top Si atom; the site: 1; the bond: to *Si (a back bond); the atom's end groups: Br₂; the atom's bonds to the solid: 2; the atom that the radical attacks: the reacting one; the earlier steps: 1 × Br₂)", "sort": "a radical breaks one of a surface atom's bonds", "series": [{"series": "A radical breaks one of a surface atom's bonds (the surface: Si(111), with one Br on each top Si atom; the site: 1; the bond: to *Si (a back bond); the atom's end groups: Br₂; the atom's bonds to the solid: 2; the atom that the radical attacks: the reacting one; the earlier steps: 1 × Br₂)", "what_changes": "the etchant", "here": "Cl"}, {"series": "A radical breaks one of a surface atom's bonds (the etchant: Cl; the atom's end groups: Br₂; the atom's bonds to the solid: 2; the atom that the radical attacks: the reacting one; the earlier steps: 1 × Br₂; the kind of bond: one to the solid)", "what_changes": "the surface and its site", "here": "Si(111), with one Br on each top Si atom; site 1; (*Si)₂SiBr₂; bond to *Si (a back bond)"}, {"series": "A radical breaks one of a surface atom's bonds (the etchant: Cl; the surface: Si(111), with one Br on each top Si atom; the site: 1; the atom's end groups at first: Br; the atom that the radical attacks: the reacting one; the kind of bond: one to the solid; the earlier steps' gas: Br₂)", "what_changes": "the number of earlier steps on that atom", "here": "1, (*Si)₂SiBr₂, bond to *Si (a back bond)"}], "method": "The structures were to be converged with r²SCAN+rVV10 on a slab, in VASP 6.6.1, after any search for them with a learned potential.", "no_result": "The step wasn't searched, since the product of the earlier step (*Si)₃SiBr + Br₂(g) → (*Si)₂SiBr₂ + *SiBr rearranged as it relaxed. ", "run_times": ["r²SCAN+rVV10 relaxation in VASP, with the learned potential PET-MAD choosing the steps (72 atoms): 594 s on 16 vCPUs (AMD EPYC).", "r²SCAN+rVV10 single point in VASP, after a rough start in RPBE, 5 runs (72 to 74 atoms): 288 to 1,949 s each on 32 vCPUs (AMD EPYC, Intel Xeon).", "search for the lowest product with the learned potential PET-MAD and D3(BJ), 2 runs (74 atoms): 148 to 214 s each on 16 vCPUs (AMD EPYC).", "r²SCAN+rVV10 relaxation in VASP, with the learned potential PET-MAD choosing the steps, 4 runs (72 to 74 atoms): 372 to 972 s each on 32 vCPUs (AMD EPYC).", "r²SCAN+rVV10 relaxation of a molecule in VASP, with the learned potential PET-MAD choosing the steps (2 atoms): 223 s on 8 vCPUs (AMD EPYC).", "r²SCAN+rVV10 single point of a molecule in VASP, after a rough start in RPBE (2 atoms): 199 s on 8 vCPUs (AMD EPYC)."]}